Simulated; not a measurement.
{"series": "Adsorption of the methylaluminium chlorides on Si(111), with one OH on each top Si atom, beyond DFT", "what_changes": "the number of Cl", "about": "These values are gathered from the members' own records, and the series may have further members that aren't given here. A pair of members is compared in the methods that have both. The methods disagree on it if two put it in opposite orders, each by more than any stated margin, and it's otherwise too close to tell if one is within that margin. Signs are counted likewise. A percentage is null where the mean size is within the margin. Agreement between methods doesn't show that they're right.", "quantities": [{"quantity": "adsorption energy, in eV", "methods_and_checks": ["Plane-wave PAW DFT, with one adsorbate in a periodic slab's cell. A learned potential proposed the poses, r²SCAN+rVV10 relaxed the best, and the other functionals took its lowest structure, which they relaxed again on metals and left as it was elsewhere, so another form may be lower in them. Each value is for the lowest structure found in which the adsorbate stays whole, counted from the clean slab and the free adsorbate, and is negative for binding. A member that reacted in every start, or in effect in its lowest structure, is missing. Reactions weren't searched for and no barrier was calculated, so a member with no remark on a lower product may be only metastable too. Members can also differ in their cell, as each one's coverage shows, and unlike surfaces in their slab's thickness and in how fully they're ended. The methods beyond DFT are single points on r²SCAN+rVV10's structures. The RPA takes the whole slab and PBEsol's orbitals, and rSE adds renormalised single excitations. A CCSD(T)-corrected value is RPA+rSE's on the slab, or failing that r²SCAN+rVV10's, plus CCSD(T)'s difference from it on a capped cluster."], "members": [{"member": "AlMe3", "note": "0.9 per nm²; Al bonded to the surface's O at 1.96 Å; counted from the monomer, though its vapour can be largely dimers; in r²SCAN+rVV10 its class is unchecked against measurements; in CCSD(T) its class is unchecked against measurements", "CCSD(T)-corrected": -1.09, "RPA+rSE": -1.16, "RPA": -0.91, "r²SCAN+rVV10": -1.17, "rev-vdW-DF2": -1.03, "RPBE-D3": -0.89, "HSE06-D3": -1.15, "ωB97M-V": -1.12}, {"member": "AlMe2Cl", "note": "0.9 per nm²; Al bonded to the surface's O at 1.89 Å, hydrogen-bonded; counted from the monomer, though its vapour can be largely dimers; in r²SCAN+rVV10 its class is unchecked against measurements; in CCSD(T) its class is unchecked against measurements", "CCSD(T)-corrected": -1.48, "RPA+rSE": -1.55, "RPA": -1.31, "r²SCAN+rVV10": -1.57, "rev-vdW-DF2": -1.45, "RPBE-D3": -1.25, "HSE06-D3": -1.6, "ωB97M-V": -1.51}, {"member": "AlCl3", "note": "0.9 per nm²; Al bonded to the surface's O at 1.83 Å, hydrogen-bonded; counted from the monomer, though its vapour can be largely dimers; in r²SCAN+rVV10 its class is unchecked against measurements; in CCSD(T) its class is unchecked against measurements", "CCSD(T)-corrected": -1.83, "RPA+rSE": -1.88, "RPA": -1.67, "r²SCAN+rVV10": -1.93, "rev-vdW-DF2": -1.79, "RPBE-D3": -1.55, "HSE06-D3": -1.99, "ωB97M-V": -1.87}], "agreement": {"margin": 0.05, "all methods": {"on_each_member's_sign": {"agree": 3, "disagree": 0}, "on_each_pair's_order": {"agree": 3, "disagree": 0}}, "RPA+rSE against CCSD(T)-corrected": {"on_each_member's_sign": {"agree": 3, "disagree": 0}, "on_each_pair's_order": {"agree": 3, "disagree": 0}, "mean_difference": -0.0633, "mean_absolute_difference_as_percent_of_the_mean_size": 4.3, "mean_absolute_difference_in_changes_between_members_as_percent_of_their_mean_size": 2.7}, "RPA against CCSD(T)-corrected": {"on_each_member's_sign": {"agree": 3, "disagree": 0}, "on_each_pair's_order": {"agree": 3, "disagree": 0}, "mean_difference": 0.17, "mean_absolute_difference_as_percent_of_the_mean_size": 11.6, "mean_absolute_difference_in_changes_between_members_as_percent_of_their_mean_size": 2.7}, "r²SCAN+rVV10 against CCSD(T)-corrected": {"on_each_member's_sign": {"agree": 3, "disagree": 0}, "on_each_pair's_order": {"agree": 3, "disagree": 0}, "mean_difference": -0.09, "mean_absolute_difference_as_percent_of_the_mean_size": 6.1, "mean_absolute_difference_in_changes_between_members_as_percent_of_their_mean_size": 2.7}, "rev-vdW-DF2 against CCSD(T)-corrected": {"on_each_member's_sign": {"agree": 3, "disagree": 0}, "on_each_pair's_order": {"agree": 3, "disagree": 0}, "mean_difference": 0.0433, "mean_absolute_difference_as_percent_of_the_mean_size": 3.0, "mean_absolute_difference_in_changes_between_members_as_percent_of_their_mean_size": 4.1}, "RPBE-D3 against CCSD(T)-corrected": {"on_each_member's_sign": {"agree": 3, "disagree": 0}, "on_each_pair's_order": {"agree": 3, "disagree": 0}, "mean_difference": 0.237, "mean_absolute_difference_as_percent_of_the_mean_size": 16.1, "mean_absolute_difference_in_changes_between_members_as_percent_of_their_mean_size": 10.8}, "HSE06-D3 against CCSD(T)-corrected": {"on_each_member's_sign": {"agree": 3, "disagree": 0}, "on_each_pair's_order": {"agree": 3, "disagree": 0}, "mean_difference": -0.113, "mean_absolute_difference_as_percent_of_the_mean_size": 7.7, "mean_absolute_difference_in_changes_between_members_as_percent_of_their_mean_size": 13.5}, "ωB97M-V against CCSD(T)-corrected": {"on_each_member's_sign": {"agree": 3, "disagree": 0}, "on_each_pair's_order": {"agree": 3, "disagree": 0}, "mean_difference": -0.0333, "mean_absolute_difference_as_percent_of_the_mean_size": 2.3, "mean_absolute_difference_in_changes_between_members_as_percent_of_their_mean_size": 1.4}}}]}